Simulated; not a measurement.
{"series": "Wet etching by OH⁻, with 3 further water molecules: MH₃–M′H₃", "what_changes": "the elements M and M′", "about": "These values are gathered from the members' own records, and the series may have further members that aren't given here. A pair of members is compared in the methods that have both. The methods disagree on it if two put it in opposite orders, each by more than any stated margin, and it's otherwise too close to tell if one is within that margin. Signs are counted likewise. A percentage is null where the mean size is within the margin. Agreement between methods doesn't show that they're right.", "quantities": [{"quantity": "the free-energy barrier at 25 °C, in kJ/mol, as the largest rise from the separate reactants, their complex or an intermediate", "methods_and_checks": ["Each cluster is a free molecule, whose name gives the bond that breaks after a dash, or as atoms 1 and 2 of its SMILES, and one step's rate isn't a film's etch rate. The functionals' values are def2-TZVPD single points by PySCF 2.15.1, in SMD water unless another continuum is named, on B3LYP-D4's structures, which a learned potential proposed, and with B3LYP-D4's vibrations. Any CCSD(T) is Psi4 1.11's DLPNO, with MP2's correction to the basis limit and ωB97M-V's solvation. The separate reactants are the cluster alone, and the etchant with its waters, each at 1 mol/L but for water, which is pure. Every method's barrier is along the path whose top is the lowest found by ωB97M-V, though it may start from a minimum beside that path, and every method's highest free energy is on that same path, which needn't be the lowest by the other methods. These calculations missed their check against measurements. ωB97M-V's barriers are 13 kJ/mol (17%) off on average for molecules in water, and order 49 of 53 clearly different pairs rightly, but its differences are about as far off as the measured ones are large. Against films' etch rates it's 27 kJ/mol (30%) off for Si, Ge and their compounds, and 44 (54%) too low for metals' oxides. It orders only 24 of 35 clear pairs of films rightly, and wrongly makes nitride faster than silica in dilute HF, and Ge slower than Si in H₂O₂.", "Water's own path also runs in such a bath, so a barrier above water's doesn't mean that this etchant slows the step."], "members": [{"member": "SiH₃–SiH₃", "note": "Associative.", "ωB97M-V": 50.4, "PBE0-D3(BJ)": 53.5, "r²SCAN-D4": 49.5, "LC-ωPBE-D3(BJ)": 57.0, "CCSD(T)": 56.0, "ωB97M-V in C-PCM": 43.5}, {"member": "SiH₃–GeH₃", "note": "Associative.", "ωB97M-V": 52.7, "PBE0-D3(BJ)": 55.5, "r²SCAN-D4": 51.6, "LC-ωPBE-D3(BJ)": 58.7, "CCSD(T)": 58.2, "ωB97M-V in C-PCM": 45.9}, {"member": "GeH₃–SiH₃", "note": "Direct.", "ωB97M-V": 112.9, "PBE0-D3(BJ)": 113.7, "r²SCAN-D4": 115.6, "LC-ωPBE-D3(BJ)": 128.0, "CCSD(T)": 123.3, "ωB97M-V in C-PCM": 108.7}, {"member": "GeH₃–GeH₃", "note": "Direct.", "ωB97M-V": 104.8, "PBE0-D3(BJ)": 101.4, "r²SCAN-D4": 92.7, "LC-ωPBE-D3(BJ)": 114.1, "CCSD(T)": 105.2, "ωB97M-V in C-PCM": 92.6}, {"member": "SiH₃–SnH₃", "note": "Associative. Its record lists a doubt.", "ωB97M-V": 52.7, "PBE0-D3(BJ)": 55.2, "r²SCAN-D4": 51.3, "LC-ωPBE-D3(BJ)": 58.7, "CCSD(T)": 57.9, "ωB97M-V in C-PCM": 44.7}, {"member": "GeH₃–SnH₃", "note": "Direct.", "ωB97M-V": 106.2, "PBE0-D3(BJ)": 102.6, "r²SCAN-D4": 88.9, "LC-ωPBE-D3(BJ)": 112.4, "CCSD(T)": 108.2, "ωB97M-V in C-PCM": 91.9}], "agreement": {"margin": 4.0, "all methods": {"on_each_member's_sign": {"agree": 6, "disagree": 0}, "on_each_pair's_order": {"agree": 11, "disagree": 0, "too_close_to_tell": 4}}, "PBE0-D3(BJ) against ωB97M-V": {"on_each_member's_sign": {"agree": 6, "disagree": 0}, "on_each_pair's_order": {"agree": 11, "disagree": 0, "too_close_to_tell": 4}, "mean_difference": 0.367, "mean_absolute_difference_as_percent_of_the_mean_size": 3.4, "mean_absolute_difference_in_changes_between_members_as_percent_of_their_mean_size": 10.2}, "r²SCAN-D4 against ωB97M-V": {"on_each_member's_sign": {"agree": 6, "disagree": 0}, "on_each_pair's_order": {"agree": 11, "disagree": 0, "too_close_to_tell": 4}, "mean_difference": -5.02, "mean_absolute_difference_as_percent_of_the_mean_size": 7.4, "mean_absolute_difference_in_changes_between_members_as_percent_of_their_mean_size": 25.5}, "LC-ωPBE-D3(BJ) against ωB97M-V": {"on_each_member's_sign": {"agree": 6, "disagree": 0}, "on_each_pair's_order": {"agree": 11, "disagree": 0, "too_close_to_tell": 4}, "mean_difference": 8.2, "mean_absolute_difference_as_percent_of_the_mean_size": 10.3, "mean_absolute_difference_in_changes_between_members_as_percent_of_their_mean_size": 10.6}, "CCSD(T) against ωB97M-V": {"on_each_member's_sign": {"agree": 6, "disagree": 0}, "on_each_pair's_order": {"agree": 11, "disagree": 0, "too_close_to_tell": 4}, "mean_difference": 4.85, "mean_absolute_difference_as_percent_of_the_mean_size": 6.1, "mean_absolute_difference_in_changes_between_members_as_percent_of_their_mean_size": 11.6}, "ωB97M-V in C-PCM against ωB97M-V": {"on_each_member's_sign": {"agree": 6, "disagree": 0}, "on_each_pair's_order": {"agree": 11, "disagree": 0, "too_close_to_tell": 4}, "mean_difference": -8.73, "mean_absolute_difference_as_percent_of_the_mean_size": 10.9, "mean_absolute_difference_in_changes_between_members_as_percent_of_their_mean_size": 12.9}}}, {"quantity": "the path's highest free energy above the separate reactants at 25 °C, in kJ/mol", "methods_and_checks": ["Each cluster is a free molecule, whose name gives the bond that breaks after a dash, or as atoms 1 and 2 of its SMILES, and one step's rate isn't a film's etch rate. The functionals' values are def2-TZVPD single points by PySCF 2.15.1, in SMD water unless another continuum is named, on B3LYP-D4's structures, which a learned potential proposed, and with B3LYP-D4's vibrations. Any CCSD(T) is Psi4 1.11's DLPNO, with MP2's correction to the basis limit and ωB97M-V's solvation. The separate reactants are the cluster alone, and the etchant with its waters, each at 1 mol/L but for water, which is pure. Every method's barrier is along the path whose top is the lowest found by ωB97M-V, though it may start from a minimum beside that path, and every method's highest free energy is on that same path, which needn't be the lowest by the other methods. These calculations missed their check against measurements. ωB97M-V's barriers are 13 kJ/mol (17%) off on average for molecules in water, and order 49 of 53 clearly different pairs rightly, but its differences are about as far off as the measured ones are large. Against films' etch rates it's 27 kJ/mol (30%) off for Si, Ge and their compounds, and 44 (54%) too low for metals' oxides. It orders only 24 of 35 clear pairs of films rightly, and wrongly makes nitride faster than silica in dilute HF, and Ge slower than Si in H₂O₂.", "Water's own path also runs in such a bath, so a barrier above water's doesn't mean that this etchant slows the step."], "members": [{"member": "SiH₃–SiH₃", "ωB97M-V": 50.4, "PBE0-D3(BJ)": 53.5, "r²SCAN-D4": 49.5, "LC-ωPBE-D3(BJ)": 57.0, "CCSD(T)": 56.0, "ωB97M-V in C-PCM": 43.5}, {"member": "SiH₃–GeH₃", "ωB97M-V": 52.7, "PBE0-D3(BJ)": 55.5, "r²SCAN-D4": 51.6, "LC-ωPBE-D3(BJ)": 58.7, "CCSD(T)": 58.2, "ωB97M-V in C-PCM": 45.9}, {"member": "GeH₃–SiH₃", "ωB97M-V": 112.9, "PBE0-D3(BJ)": 113.7, "r²SCAN-D4": 115.6, "LC-ωPBE-D3(BJ)": 128.0, "CCSD(T)": 123.3, "ωB97M-V in C-PCM": 108.7}, {"member": "GeH₃–GeH₃", "ωB97M-V": 104.8, "PBE0-D3(BJ)": 101.4, "r²SCAN-D4": 92.7, "LC-ωPBE-D3(BJ)": 114.1, "CCSD(T)": 105.2, "ωB97M-V in C-PCM": 92.6}, {"member": "SiH₃–SnH₃", "ωB97M-V": 52.7, "PBE0-D3(BJ)": 55.2, "r²SCAN-D4": 51.3, "LC-ωPBE-D3(BJ)": 58.7, "CCSD(T)": 57.9, "ωB97M-V in C-PCM": 44.7}, {"member": "GeH₃–SnH₃", "ωB97M-V": 106.2, "PBE0-D3(BJ)": 102.6, "r²SCAN-D4": 88.9, "LC-ωPBE-D3(BJ)": 112.4, "CCSD(T)": 108.2, "ωB97M-V in C-PCM": 91.9}], "agreement": {"margin": 4.0, "all methods": {"on_each_member's_sign": {"agree": 6, "disagree": 0}, "on_each_pair's_order": {"agree": 11, "disagree": 0, "too_close_to_tell": 4}}, "PBE0-D3(BJ) against ωB97M-V": {"on_each_member's_sign": {"agree": 6, "disagree": 0}, "on_each_pair's_order": {"agree": 11, "disagree": 0, "too_close_to_tell": 4}, "mean_difference": 0.367, "mean_absolute_difference_as_percent_of_the_mean_size": 3.4, "mean_absolute_difference_in_changes_between_members_as_percent_of_their_mean_size": 10.2}, "r²SCAN-D4 against ωB97M-V": {"on_each_member's_sign": {"agree": 6, "disagree": 0}, "on_each_pair's_order": {"agree": 11, "disagree": 0, "too_close_to_tell": 4}, "mean_difference": -5.02, "mean_absolute_difference_as_percent_of_the_mean_size": 7.4, "mean_absolute_difference_in_changes_between_members_as_percent_of_their_mean_size": 25.5}, "LC-ωPBE-D3(BJ) against ωB97M-V": {"on_each_member's_sign": {"agree": 6, "disagree": 0}, "on_each_pair's_order": {"agree": 11, "disagree": 0, "too_close_to_tell": 4}, "mean_difference": 8.2, "mean_absolute_difference_as_percent_of_the_mean_size": 10.3, "mean_absolute_difference_in_changes_between_members_as_percent_of_their_mean_size": 10.6}, "CCSD(T) against ωB97M-V": {"on_each_member's_sign": {"agree": 6, "disagree": 0}, "on_each_pair's_order": {"agree": 11, "disagree": 0, "too_close_to_tell": 4}, "mean_difference": 4.85, "mean_absolute_difference_as_percent_of_the_mean_size": 6.1, "mean_absolute_difference_in_changes_between_members_as_percent_of_their_mean_size": 11.6}, "ωB97M-V in C-PCM against ωB97M-V": {"on_each_member's_sign": {"agree": 6, "disagree": 0}, "on_each_pair's_order": {"agree": 11, "disagree": 0, "too_close_to_tell": 4}, "mean_difference": -8.73, "mean_absolute_difference_as_percent_of_the_mean_size": 10.9, "mean_absolute_difference_in_changes_between_members_as_percent_of_their_mean_size": 12.9}}}]}